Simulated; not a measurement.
{"series": "Mo clusters on θ-TaN(0001), with a full layer of NH in the places of the next N", "what_changes": "the number of atoms", "about": "These values are gathered from the members' own records, and the series may have further members that aren't given here. A pair of members is compared in the methods that have both. The methods disagree on it if two put it in opposite orders, each by more than any stated margin, and it's otherwise too close to tell if one is within that margin. Signs are counted likewise. A percentage is null where the mean size is within the margin. Agreement between methods doesn't show that they're right.", "quantities": [{"quantity": "heaped less flat, for the whole cluster (positive if flat is lower), in eV", "methods_and_checks": ["Slab DFT in our DFT code, on the lowest flat and heaped clusters that a search with learned potentials and DFT found. Each semilocal method relaxed those, and any hybrid's or VASP's values are single points. A positive binding is a gain. One that breaks or much stretches a bond of the slab counts as reacted, and is used only where no other was found, or where most clusters react. A cluster is heaped if an atom sits on top of others, or stands over 1.2 Å above one and clearly further from the slab, so an upright one counts. Any other is called flat, and can be tilted, puckered or even three-dimensional. Either may be a saddle. This method missed our own marks against measurements. In r²SCAN+rVV10, dimers' binding on metals had a median error of 47% (0.09 eV; always guessing the measured median gives 34%), too strong in 6 of 14, with the right sign in 10 of 11 changes over 0.1 eV. Lone atoms' binding, nearly all on metals, had a median error of 26% (0.53 eV; always guessing the measured median gives 15%), too strong in 21 of 26, with the right sign in 48 of 62 changes over 0.1 eV. Whether the flat cluster of six is the lower gave the observed wetting in 50 of 59 pairs, and wrongly said 'wets' in 9 and 'does not wet' in 0, while guessing that metals alone are wetted gets 50. No nitride, silica or passivated face was among these. The search can miss a form's lowest cluster, and the slab, its mesh or a sheet's cell can be too small. A search of twice the effort from another seed, on 25 random pairs whose surface mostly stays intact, ended over 0.1 eV lower for 8 of 129 structures and as much higher for 1 (by at most 1.2 eV, or 11% of that one's binding against free atoms). It found 6 forms that the first hadn't, and missed 3. With a denser mesh (and a metal one layer thicker) or a wider sheet, the binding per atom of 12 clusters of four against free atoms moved by at most 0.09 eV (2%). Heaped less flat moved by at most 0.11 eV (10% of its mean size), but for one case whose new search missed the lowest heap, by 2.0 eV."], "members": [{"member": "2 atoms", "note": "A reacted structure lies 2.9 eV lower in PBEsol. Its own record lists doubts.", "PBEsol": 0.3, "r²SCAN+rVV10": -0.06, "RPBE": -0.55}, {"member": "3 atoms", "note": "A reacted structure lies 2.5 eV lower in PBEsol. Its own record lists doubts.", "PBEsol": -2.52, "r²SCAN+rVV10": -2.05, "RPBE": -2.26}, {"member": "4 atoms", "note": "A reacted structure lies 4.9 eV lower in PBEsol. Its own record lists doubts.", "PBEsol": -3.53, "r²SCAN+rVV10": -2.78, "RPBE": -2.83}], "agreement": {"margin": 0.05, "all methods": {"on_each_member's_sign": {"agree": 2, "disagree": 1}, "on_each_pair's_order": {"agree": 3, "disagree": 0}}, "r²SCAN+rVV10 against PBEsol": {"on_each_member's_sign": {"agree": 2, "disagree": 1}, "on_each_pair's_order": {"agree": 3, "disagree": 0}, "mean_difference": 0.287, "mean_absolute_difference_as_percent_of_the_mean_size": 24.9, "mean_absolute_difference_in_changes_between_members_as_percent_of_their_mean_size": 29.0}, "RPBE against PBEsol": {"on_each_member's_sign": {"agree": 2, "disagree": 1}, "on_each_pair's_order": {"agree": 3, "disagree": 0}, "mean_difference": 0.0367, "mean_absolute_difference_as_percent_of_the_mean_size": 28.5, "mean_absolute_difference_in_changes_between_members_as_percent_of_their_mean_size": 40.5}}}, {"quantity": "binding of the last atom, against a lone adatom, in eV", "methods_and_checks": ["Slab DFT in our DFT code, on the lowest flat and heaped clusters that a search with learned potentials and DFT found. Each semilocal method relaxed those, and any hybrid's or VASP's values are single points. A positive binding is a gain. One that breaks or much stretches a bond of the slab counts as reacted, and is used only where no other was found, or where most clusters react. A cluster is heaped if an atom sits on top of others, or stands over 1.2 Å above one and clearly further from the slab, so an upright one counts. Any other is called flat, and can be tilted, puckered or even three-dimensional. Either may be a saddle. This method missed our own marks against measurements. In r²SCAN+rVV10, dimers' binding on metals had a median error of 47% (0.09 eV; always guessing the measured median gives 34%), too strong in 6 of 14, with the right sign in 10 of 11 changes over 0.1 eV. Lone atoms' binding, nearly all on metals, had a median error of 26% (0.53 eV; always guessing the measured median gives 15%), too strong in 21 of 26, with the right sign in 48 of 62 changes over 0.1 eV. Whether the flat cluster of six is the lower gave the observed wetting in 50 of 59 pairs, and wrongly said 'wets' in 9 and 'does not wet' in 0, while guessing that metals alone are wetted gets 50. No nitride, silica or passivated face was among these. The search can miss a form's lowest cluster, and the slab, its mesh or a sheet's cell can be too small. A search of twice the effort from another seed, on 25 random pairs whose surface mostly stays intact, ended over 0.1 eV lower for 8 of 129 structures and as much higher for 1 (by at most 1.2 eV, or 11% of that one's binding against free atoms). It found 6 forms that the first hadn't, and missed 3. With a denser mesh (and a metal one layer thicker) or a wider sheet, the binding per atom of 12 clusters of four against free atoms moved by at most 0.09 eV (2%). Heaped less flat moved by at most 0.11 eV (10% of its mean size), but for one case whose new search missed the lowest heap, by 2.0 eV."], "members": [{"member": "2 atoms", "note": "A reacted structure lies 2.9 eV lower in PBEsol. Its own record lists doubts.", "PBEsol": 0.47, "RPBE": 1.02}, {"member": "3 atoms", "note": "A reacted structure lies 2.5 eV lower in PBEsol. Its own record lists doubts.", "PBEsol": 1.75, "r²SCAN+rVV10": 1.4, "RPBE": 1.6}, {"member": "4 atoms", "note": "A reacted structure lies 4.9 eV lower in PBEsol. Its own record lists doubts.", "PBEsol": 1.63, "r²SCAN+rVV10": 1.04, "RPBE": 1.39}]}, {"quantity": "energy per atom over the bulk metal, in eV", "methods_and_checks": ["Slab DFT in our DFT code, on the lowest flat and heaped clusters that a search with learned potentials and DFT found. Each semilocal method relaxed those, and any hybrid's or VASP's values are single points. A positive binding is a gain. One that breaks or much stretches a bond of the slab counts as reacted, and is used only where no other was found, or where most clusters react. A cluster is heaped if an atom sits on top of others, or stands over 1.2 Å above one and clearly further from the slab, so an upright one counts. Any other is called flat, and can be tilted, puckered or even three-dimensional. Either may be a saddle. This method missed our own marks against measurements. In r²SCAN+rVV10, dimers' binding on metals had a median error of 47% (0.09 eV; always guessing the measured median gives 34%), too strong in 6 of 14, with the right sign in 10 of 11 changes over 0.1 eV. Lone atoms' binding, nearly all on metals, had a median error of 26% (0.53 eV; always guessing the measured median gives 15%), too strong in 21 of 26, with the right sign in 48 of 62 changes over 0.1 eV. Whether the flat cluster of six is the lower gave the observed wetting in 50 of 59 pairs, and wrongly said 'wets' in 9 and 'does not wet' in 0, while guessing that metals alone are wetted gets 50. No nitride, silica or passivated face was among these. The search can miss a form's lowest cluster, and the slab, its mesh or a sheet's cell can be too small. A search of twice the effort from another seed, on 25 random pairs whose surface mostly stays intact, ended over 0.1 eV lower for 8 of 129 structures and as much higher for 1 (by at most 1.2 eV, or 11% of that one's binding against free atoms). It found 6 forms that the first hadn't, and missed 3. With a denser mesh (and a metal one layer thicker) or a wider sheet, the binding per atom of 12 clusters of four against free atoms moved by at most 0.09 eV (2%). Heaped less flat moved by at most 0.11 eV (10% of its mean size), but for one case whose new search missed the lowest heap, by 2.0 eV."], "members": [{"member": "2 atoms", "note": "A reacted structure lies 2.9 eV lower in PBEsol. Its own record lists doubts.", "PBEsol": 3.19, "r²SCAN+rVV10": 3.13, "RPBE": 3.01}, {"member": "3 atoms", "note": "A reacted structure lies 2.5 eV lower in PBEsol. Its own record lists doubts.", "PBEsol": 2.68, "r²SCAN+rVV10": 2.7, "RPBE": 2.64}, {"member": "4 atoms", "note": "A reacted structure lies 4.9 eV lower in PBEsol. Its own record lists doubts.", "PBEsol": 2.46, "r²SCAN+rVV10": 2.57, "RPBE": 2.51}, {"member": "6 atoms", "note": "A reacted structure lies 5.8 eV lower in PBEsol. Its own record lists doubts.", "PBEsol": 2.4, "r²SCAN+rVV10": 2.46}], "agreement": {"margin": 0.04, "all methods": {"on_each_member's_sign": {"agree": 4, "disagree": 0}, "on_each_pair's_order": {"agree": 6, "disagree": 0}}, "r²SCAN+rVV10 against PBEsol": {"on_each_member's_sign": {"agree": 4, "disagree": 0}, "on_each_pair's_order": {"agree": 6, "disagree": 0}, "mean_difference": 0.0325, "mean_absolute_difference_as_percent_of_the_mean_size": 2.3, "mean_absolute_difference_in_changes_between_members_as_percent_of_their_mean_size": 21.2}, "RPBE against PBEsol": {"on_each_member's_sign": {"agree": 3, "disagree": 0}, "on_each_pair's_order": {"agree": 3, "disagree": 0}, "mean_difference": -0.0567, "mean_absolute_difference_as_percent_of_the_mean_size": 3.2, "mean_absolute_difference_in_changes_between_members_as_percent_of_their_mean_size": 31.5}}}]}